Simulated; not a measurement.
{"material": "a (111) superlattice of perovskite SrTiO₃ and CaHfO₃, with 1 and 1 planes of cations in turn, stress-free", "wanted": "its energy against competing phases", "series": ["a (111) superlattice of perovskite SrTiO₃ and another oxide, with 1 and 1 planes of cations in turn, stress-free: that oxide changes", "a (hkl) superlattice of perovskite SrTiO₃ and CaHfO₃, with 1 and 1 planes of cations in turn, stress-free: the layers' plane changes", "a (111) superlattice of perovskite SrTiO₃ and CaHfO₃, stress-free: the number of planes of each changes"], "method": "Plane-wave PAW DFT in VASP 6.6.1 (a patched build, r10), at 0 K and without spin, in a neutral periodic cell, Sr₄Ca₄Ti₄Hf₄O₂₄. It has a cutoff of 600 eV, mostly the GW potentials, a correction for Pulay stress, and 8 k-points, moved a quarter of a step off Γ. The learned potential PET-MAD searched for distortions from 34 shaken starts, and PBEsol relaxed its lowest minimum. Each functional relaxed the atoms and the lattice itself, and went on downhill wherever a vibration at Γ was unstable, alone or with a strain, whose stiffness was taken from the learned potential. So only distortions with this cell's period were tried. Each other phase has its own search and relaxations, in a cell and on a k-mesh of its own. HSE06's energies are for the r²SCAN+rVV10 structures, as PBEsol's on a fine k-mesh plus the hybrid's change from it on a coarse one.", "definitions": "A formula unit is that of the undoped host, SrTiO₃, with its share of any added or missing atoms. Energies have no zero-point or thermal part, and no surfaces. A cell's framework is the bonds of the cations on Ti's sites, up to 1.3 times each one's mean length. The cell counts as its phase while it keeps most of the ideal framework's bonds, gains few others, and keeps roughly its shape, so it may be tilted, distorted, or rebuilt around a dopant. Coordinations are Hoppe's effective ones. Other compounds of these elements, which weren't tried, may lie lower.", "known_errors": ["These energies have no check against measurements for such oxides.", "No superlattice has a check against measurements.", "In four cases, finer k-meshes moved these energies by up to 1.5 meV per formula unit (6% of that difference), and HSE06's by up to 4 meV (1% of that one).", "The learned potential slightly favours polar forms. Of the first 135 cells that were searched again from another seed, two ended lower, by 1 and 4 meV per formula unit. "], "a_formula_unit_could_split_into": {"perovskite SrTiO₃": 0.5, "perovskite CaHfO₃": 0.5}, "its energy over the compounds into which it could split, in meV per formula unit": {"r²SCAN+rVV10": 132.5, "PBEsol": 122.0, "LDA": 129.9, "HSE06": 124.6, "methods_agree_on_the_sign": "yes"}, "each_phase_in_r²SCAN+rVV10": {"perovskite": {"space_group": "Pc", "a_b_c_A": [3.948, 3.936, 3.948], "volume_per_formula_unit_A3": 61.34, "mean_bond_A_and_coordination": {"Sr": [2.652, 8.8], "Ca": [2.506, 7.3], "Hf": [2.069, 6.0], "Ti": [1.964, 6.0]}, "framework's_bonds": {"ideal": 48, "lost": 0, "new": 0}, "largest_shift_from_an_ideal_site_A": 0.5, "HSE06_gap_eV": 4.61}, "perovskite SrTiO₃": {"space_group": "Cc", "a_b_c_A": [3.899, 3.899, 3.894], "volume_per_formula_unit_A3": 59.2, "mean_bond_A_and_coordination": {"Sr": [2.743, 11.7], "Ti": [1.949, 5.9]}, "framework's_bonds": {"ideal": 24, "lost": 0, "new": 0}, "largest_shift_from_an_ideal_site_A": 0.13, "HSE06_gap_eV": 3.49}, "perovskite CaHfO₃": {"space_group": "Pnma", "a_b_c_A": [3.98, 3.98, 3.971], "volume_per_formula_unit_A3": 62.87, "mean_bond_A_and_coordination": {"Ca": [2.443, 6.4], "Hf": [2.079, 6.0]}, "framework's_bonds": {"ideal": 24, "lost": 0, "new": 0}, "largest_shift_from_an_ideal_site_A": 0.62, "HSE06_gap_eV": 6.17}}, "run_times": ["a search with the learned potential PET-MAD, 3 runs (20 to 40 atoms): 56 to 157 s each on 16 vCPUs (AMD EPYC, Intel Xeon).", "PBEsol relaxation in VASP, 2 runs (40 atoms): 274 to 498 s each on 32 vCPUs (AMD EPYC).", "PBEsol forces on displaced atoms in VASP, 4 runs (40 atoms): 1,537 to 2,446 s each on 32 vCPUs (AMD EPYC, Intel Xeon).", "r²SCAN+rVV10 relaxation in VASP (40 atoms): 1,089 s on 32 vCPUs (Intel Xeon).", "PBEsol permittivity and Born charges by perturbation theory in VASP, 2 runs (40 atoms): 1,464 to 1,561 s each on 32 vCPUs (AMD EPYC).", "r²SCAN+rVV10 forces on displaced atoms in VASP, 4 runs (40 atoms): 728 to 1,507 s each on 32 vCPUs (AMD EPYC).", "r²SCAN+rVV10 relaxation under constant forces in VASP, 2 runs (40 atoms): 1,313 to 1,384 s each on 32 vCPUs (AMD EPYC).", "r²SCAN+rVV10 levels on a fine mesh in VASP (40 atoms): 1,019 s on 32 vCPUs (AMD EPYC).", "PBEsol relaxation under constant forces in VASP, 2 runs (40 atoms): 543 to 548 s each on 32 vCPUs (AMD EPYC).", "PBEsol levels on a fine mesh in VASP, 2 runs (40 atoms): 491 to 720 s each on 32 vCPUs (AMD EPYC, Intel Xeon).", "LDA relaxation in VASP (40 atoms): 1,206 s on 32 vCPUs (AMD EPYC).", "LDA forces on displaced atoms in VASP, 2 runs (40 atoms): 327 to 1,421 s each on 32 vCPUs (AMD EPYC).", "LDA permittivity and Born charges by perturbation theory in VASP (40 atoms): 1,620 s on 32 vCPUs (AMD EPYC).", "LDA relaxation under constant forces in VASP, 2 runs (40 atoms): 345 to 382 s each on 32 vCPUs (AMD EPYC).", "LDA levels on a fine mesh in VASP (40 atoms): 460 s on 32 vCPUs (AMD EPYC).", "HSE06 single point in VASP, 3 runs (20 to 40 atoms): 371 to 2,128 s each on 32 vCPUs (AMD EPYC).", "dielectric-dependent hybrid single point in VASP (40 atoms): 1,579 s on 32 vCPUs (Intel Xeon).", "PBEsol relaxation in VASP, 4 runs (20 atoms): 111 to 316 s each on 16 vCPUs (AMD EPYC).", "PBEsol forces on displaced atoms in VASP, 4 runs (20 atoms): 459 to 1,289 s each on 16 vCPUs (AMD EPYC, Intel Xeon).", "r²SCAN+rVV10 relaxation in VASP, 3 runs (20 atoms): 293 to 1,237 s each on 16 vCPUs (AMD EPYC).", "PBEsol permittivity and Born charges by perturbation theory in VASP, 2 runs (20 atoms): 519 to 1,308 s each on 16 vCPUs (AMD EPYC).", "r²SCAN+rVV10 forces on displaced atoms in VASP, 5 runs (20 atoms): 593 to 840 s each on 16 vCPUs (AMD EPYC).", "LDA relaxation in VASP, 2 runs (20 atoms): 231 to 856 s each on 16 vCPUs (AMD EPYC).", "LDA forces on displaced atoms in VASP, 4 runs (20 atoms): 135 to 367 s each on 16 vCPUs (AMD EPYC).", "PBEsol levels on a fine mesh in VASP, 2 runs (20 atoms): 176 to 204 s each on 16 vCPUs (AMD EPYC)."]}